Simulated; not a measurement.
{"reaction": "Rh(acac)(cod) + H2 → RhH2(acac)(cod)", "what": "Oxidative addition in the gas: the metal inserts into the H–H bond of H2.", "abbreviations": {"acac": "acetylacetonate, C5H7O2", "cod": "1,5-cyclooctadiene, C8H12"}, "about": "One reaction of two uncharged molecules in the gas. The first is a precursor for atomic layer or chemical vapour deposition, a fragment of one or the product of its earlier exchanges, and the other a co-reactant, etchant, by-product or radical that it may meet. Such reactions run where doses overlap, and are only analogues of those on a surface. The reaction was listed by rule, so the same pair may react faster in another way, and its molecules may never have been made. Each is taken as a monomer, though some, such as BH3 and many of Al's, dimerise. Formulas show which atoms are joined, and no multiple bonds.", "method": {"program": "PySCF 2.15.1, in Gaussian basis sets with density fitting. Elements beyond Kr have scalar-relativistic core potentials, and lighter ones no relativity.", "search": "The learned potential OrbMol-v2 searched each molecule's shapes, conformers and spins. It sought the path from random guesses with the bonds half made, and by drawing the free molecules together, and followed each saddle down on both sides. Isomers of one complex are taken to interconvert freely.", "structures": "The lowest few forms of each molecule and the lowest path's saddles were relaxed in ωB97X-D3(BJ), in def2-TZVP with def2-SVP on C and H. So were that path's intermediates, and the reactants' complex and the deepest one where the potential binds them by over 34 kJ/mol, in one whole spin. That functional also gave the harmonic vibrations (by finite differences), the dipoles, the Mayer bond orders and the Hirshfeld charges, whose free atoms are spherical, spin-restricted Hartree–Fock ones.", "energies": "Single points on those structures in def2-TZVPD, with no counterpoise correction. ωB97M-V is the main method, and each molecule has the spin that is lowest in it. Open shells are unrestricted, and so is a singlet saddle, pair's complex or molecule with a partly filled d shell, where ωB97X-D3(BJ) finds that lower. Those states were tested for stability only in that functional, from which the others start. The d⁰ molecules of Cr, Ru and Os were tested too, unless a doubt says otherwise, but are taken as open shells only where all four functionals prefer that by 8 kJ/mol or more, since exact exchange favours it. Other singlet molecules are restricted and untested. r²SCAN has no exact exchange, and usually puts barriers too low. Spin–orbit coupling is left out, but for the levels of free O, OH and halogen atoms, which are from separate first-order PBE0 runs in our DFT code.", "thermal_terms": "Ideal gases at 1 bar, of rigid rotors with unscaled harmonic vibrations, each in one conformer. The entropy of modes under about 100 cm⁻¹ is damped by Grimme's formula. All the methods share these terms.", "rates": "Transition-state theory from the free reactants over each saddle, with Eckart's tunnelling. That is in series with their meeting, as hard spheres 5 Å across, and with the products' parting, by detailed balance with such a meeting (or for a single product, with its falling apart at kT/h). They're forward rates, in the limit of high pressure, with any complex in a steady state. An error of 10 kJ/mol changes one eightfold at 300 °C. The shared entropies' error can be tenfold too, and isn't in the spread."}, "known_errors": ["Against measurements on small molecules, ωB97M-V missed three of our five marks. Its reaction enthalpies are off by 7 kJ/mol on average (8%) in 27 cases with no transition metal, which passed, and by 20 (24%) in 14 with one, which missed. Its 16 rates of abstraction are off threefold on average, which passed. Its 12 other rates are off twentyfold, and their changes between like cases by 106%, which missed. The worst are its only two of transition metals: Ti(NMe2)4 with NH3 is ten million times too slow, for no known reason, and Fe(CO)4 with H2, which changes spin, 20,000 times too fast. Its 20 activation energies are off by 7 kJ/mol (42%), which missed. In that order CCSD(T), which lacks that Ti case, is off by 6%, 16%, elevenfold, eightfold and 21%. Four more cases have no calculated rate. Nearly all the rates are of silanes and germanes, and none is of Mo, W, Ru, Rh or Ir, nor of an exchange between centres, a silylation, an addition to an oxo or a transfer of O.", "In 47 random cases with a rate, most of them small, a separate search from other random starts gave one over ten times higher in 1 (2%), by 300,000 times, and over ten times lower in 2.", "DFT refines only the potential's lowest saddle for a stage, unless that fails. "], "molecules": {"Rh(acac)(cod)": {"spin": "singlet", "charges_e": ["Rh +0.34"], "dipole_D": 0.47, "symmetry_number": 2}, "H2": {"spin": "singlet", "reacting_bonds": ["H–H 0.76 Å, order 1.00"], "dipole_D": 0.0, "symmetry_number": 2}, "RhH2(acac)(cod)": {"spin": "singlet", "reacting_bonds": ["Rh–H 1.53 Å, order 0.87", "Rh–H 1.53 Å, order 0.91"], "charges_e": ["Rh +0.36"], "dipole_D": 2.41, "symmetry_number": 1}}, "the_parted_bond_in_the_product": "H–H 1.96 Å, order 0.03", "reaction_enthalpy_at_298_K_kJ_mol": {"ωB97M-V": 50.2, "PW6B95-D3(BJ)": 65.5, "PBE0-D3(BJ)": 57.8, "r²SCAN-D4": 47.0, "range": "18.5 kJ/mol, 34% of their mean size", "signs": "agree"}, "of_which_zero_point_kJ_mol": 20.0, "reaction_entropy_at_298_K_J_mol_K": -109.7, "ωB97M-V_reaction_free_energy_at_1_bar_kJ_mol": {"100 °C": 91.4, "200 °C": 103.1, "300 °C": 114.9, "400 °C": 126.9}, "paths": [{"whole_spin": "singlet", "tries": 160, "path": "The lowest found. A lower one may exist.", "stages": [{"imaginary_mode_cm-1": "856i", "enthalpy_over_the_free_reactants_at_298_K_kJ_mol": {"ωB97M-V": 78.3, "PW6B95-D3(BJ)": 92.0, "PBE0-D3(BJ)": 79.2, "r²SCAN-D4": 68.8, "range": "23.2 kJ/mol, 29% of their mean size", "signs": "agree"}, "of_which_zero_point_kJ_mol": 12.2, "entropy_at_298_K_J_mol_K": -113.9, "parting": ["H–H 1.17 Å, order 0.36"], "forming": ["Rh–H 1.57 Å, order 0.62", "Rh–H 1.61 Å, order 0.61"], "charge_on_the_first_reactants_atoms_e": 0.07, "structure_Å": "Rh 0.00 0.00 0.00; C -3.70 1.31 2.21; H -3.70 2.38 1.94; H -3.30 1.24 3.23; H -4.74 0.94 2.19; C -2.79 0.57 1.25; O -1.58 0.90 1.29; C -3.36 -0.42 0.42; H -4.43 -0.60 0.52; C -2.70 -1.17 -0.57; C -3.50 -2.15 -1.40; H -3.42 -1.86 -2.46; H -3.05 -3.15 -1.30; H -4.55 -2.19 -1.10; O -1.46 -1.13 -0.88; C 2.04 0.69 0.31; H 2.29 1.33 -0.54; C 1.19 1.23 1.28; H 0.82 2.25 1.11; C 1.04 0.73 2.70; H 1.86 1.13 3.32; H 0.11 1.16 3.09; C 0.97 -0.81 2.82; H 1.97 -1.24 2.95; H 0.42 -1.06 3.73; C 0.28 -1.47 1.63; H -0.73 -1.86 1.81; C 0.94 -1.92 0.49; H 0.41 -2.63 -0.14; C 2.43 -1.83 0.24; H 2.60 -2.04 -0.82; H 2.96 -2.62 0.81; C 3.02 -0.45 0.58; H 3.93 -0.28 -0.02; H 3.34 -0.41 1.63; H 0.59 0.14 -1.45; H -0.11 1.05 -1.22"}]}], "rates": {"°C": [100, 200, 300, 400], "log10_rate_constant_cm3_per_molecule_and_s": {"ωB97M-V": [-23.1, -20.8, -19.2, -18.1], "PW6B95-D3(BJ)": [-25.0, -22.3, -20.4, -19.1], "PBE0-D3(BJ)": [-23.3, -20.9, -19.3, -18.2], "r²SCAN-D4": [-21.8, -19.7, -18.3, -17.4], "range": [3.2, 2.6, 2.1, 1.7]}, "ωB97M-V_log10_chance_per_collision": [-14.3, -12.0, -10.5, -9.4], "ωB97M-V_limited_at_300_°C_by": "a saddle", "ωB97M-V_tunnelling_factor_at_the_highest_saddle": [1.6, 1.4, 1.2, 1.2]}, "doubts": ["A single product has to lose its energy in collisions, so at a reactor's low pressure the rate can be far lower, or the product may fall apart in another way.", "Some of these results are doubtful; see the notes after them."], "notes_on_the_results": {"doubts": ["In ωB97X-D3(BJ) RhH2(acac)(cod) has a singlet form at least 42 kJ/mol lower, in which a new C–H bond has formed and a ligand has left the Rh, so it may not last."]}, "run_times": ["search over shapes, conformers and spins, with the learned potential OrbMol-v2, 2 runs (35 to 37 atoms): 163 to 295 s each on 16 vCPUs (AMD EPYC).", "ωB97X-D3(BJ) relaxations and vibrations, and single points in four functionals, in PySCF, 2 runs (35 to 37 atoms): 6,096 to 6,962 s each on 16 vCPUs (AMD EPYC).", "search over shapes, conformers and spins, with the learned potential OrbMol-v2 (2 atoms): 12 s on 4 vCPUs (Intel Xeon).", "ωB97X-D3(BJ) relaxations and vibrations, and single points in four functionals, in PySCF (2 atoms): 8 s on 4 vCPUs (AMD EPYC).", "search for a reaction's path, with the learned potential OrbMol-v2, 2 runs (37 atoms): 1,663 to 2,064 s each on 16 vCPUs (AMD EPYC).", "ωB97X-D3(BJ) saddle search and vibrations, and single points in four functionals, in PySCF (37 atoms): 5,818 s on 16 vCPUs (Intel Xeon)."]}